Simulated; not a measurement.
{"formula": "YRh2Pt3", "space_group": "Cmmm", "property": "orbital make-up of the electronic states", "method": {"name": "r²SCAN, with Löwdin's projections of the states", "program": "our DFT code", "known_error": "In our tests on 61 crystals, our DFT code and VASP agreed within 0.05 eV on a centre and 1 point on a share nine times in ten, but another choice of orbitals often changes a share by 10 to 60% of itself, and typically moves a centre by 0.1 eV, or by 0.3 for an early metal's d and 0.7 for a metal's p."}, "notes": ["Our DFT code projects the states on free atoms' orbitals, made orthogonal by Löwdin's method, and our own script averages over energy, so counts and shares are approximate.", "A shell's centre is the mean energy of the middle 80% of its filled states, over all its element's atoms, and its marks are the means around their 10% and 90% points. Its count includes its share of the bonds, so a formally empty shell has one too.", "Energies are from the Fermi level, and states are counted down to −12 eV, or −17 for Y 4d. A shell may have gaps between its marks, so its centre is a mean and needn't be a level. Weight in a distant band can pull a mark far out, and the centre too.", "Densities of states are of both spins, and are converged to about 5%, except beside narrow peaks and in dips. Those at the Fermi level are averaged over about 0.1 eV, so beside a steep edge they take in its tail.", "The rest of the states lies in shells that aren't named, such as most elements' outer s, or in no orbital, as between the atoms. Most metals' empty p shells aren't projected on, so their neighbours' counts and shares take in part of that weight.", "The d shell of Y is wide enough to take in part of the neighbours' states, so its weight in the filled states and at the Fermi level can be too high.", "These states are calculated without spin–orbit coupling, which would split Pt 5d."], "structure": {"cell": {"a": 5.206, "b": 9.169, "c": 4.38}, "sites": [["Y", "2a", 0, 0, 0], ["Pt", "2c", 0.5, 0, 0.5], ["Pt", "4i", 0, 0.3306, 0], ["Rh", "4f", 0.25, 0.25, 0.5]], "relaxed_in": "r²SCAN", "starting_structure": "a guess, made by putting other elements into a known structure and scaling its cell"}, "values": {"filled_shells": {"Y 4d": {"electrons_per_atom": 1.9, "centre_eV": -2.9, "lower_mark_eV": -5.7, "upper_mark_eV": -0.8}, "Pt 5d": {"electrons_per_atom": 8.9, "centre_eV": -3.47, "lower_mark_eV": -5.7, "upper_mark_eV": -1.1}, "Rh 4d": {"electrons_per_atom": 8.3, "centre_eV": -2.54, "lower_mark_eV": -5.3, "upper_mark_eV": -0.6}}, "states_at_the_fermi_level_per_eV_per_atom": 0.67, "mean_states_per_eV_per_atom_in_ranges_from_the_fermi_level": {"−1.5 to 0 eV": 1.32, "−0.3 to 0 eV": 0.76, "0 to 0.3 eV": 0.57, "0 to 1.5 eV": 0.58}, "shares_at_the_fermi_level_percent": {"Rh 4d": 51, "Pt 5d": 33, "Y 4d": 5, "the rest": 11}, "states_at_the_fermi_level_per_eV_per_atom_of_its_element": {"Y 4d": 0.18, "Pt 5d": 0.44, "Rh 4d": 1.02}}, "ground_state": {"method": "r²SCAN", "program": "our DFT code", "energy_above_hull_meV_per_atom": 75, "magnetic_order": "none"}, "notes_on_the_results": {"notes": ["Within 1.5 eV of the Fermi level the density of states, per eV and atom and averaged over about 0.1 eV, is highest (1.97) at the lower end of that range. Within 1.5 eV of the Fermi level it is lowest (0.34) at the upper end of that range."]}, "run_times": {"this_property": ["Our DFT code, r²SCAN single point with density of states (6 atoms, 8×8×8 k-mesh, 15×15×15 k-mesh for the density of states): 22 s on 16 vCPUs (AMD EPYC)."]}}